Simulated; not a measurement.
{"formula": "Zr3Ir2Au3", "space_group": "P-62m", "property": "plasma frequency and Fermi velocity", "method": {"name": "r²SCAN", "program": "The DFT code and BoltzTraP2 26.3.1", "known_error": "In our tests on 28 metals, its plasma frequencies missed the measured ones by 13% in the median and were mostly too high, most of all in the magnets Fe and FeSn, at 1.7 and 2.6 times the measured."}, "notes": ["BoltzTraP2 interpolated the bands from 1885 irreducible k-points. The sums over the Fermi surface are at 300 K, without spin–orbit coupling. The plasma frequency is Drude's, unscreened. All electrons are taken to have one mean free path λ, which isn't calculated. Correlations that make electrons heavier are left out."], "values": {"plasma_frequency_eV": 3.58, "rms_fermi_velocity_1e5_m_per_s": 4.25, "resistivity_times_mean_free_path_1e-16_ohm_m2": 17.6, "lowest_plasma_frequency_eV": 3.52, "highest_plasma_frequency_eV": 3.71, "resistivity_times_mean_free_path_along_best_axis_1e-16_ohm_m2": 17.3, "resistivity_times_mean_free_path_along_worst_axis_1e-16_ohm_m2": 18.2}, "structure": {"cell": {"a": 7.305, "c": 3.225}, "sites": [["Zr", "3f", 0.4088, 0, 0], ["Ir", "2d", "1/3", "2/3", 0.5], ["Au", "3g", 0.7721, 0, 0.5]], "relaxed_in": "r²SCAN", "starting_structure": "a guess, made by putting other elements into a known structure and scaling its cell"}, "ground_state": {"method": "r²SCAN", "program": "dft", "energy_above_hull_meV_per_atom": 6, "magnetic_order": "none"}, "notes_on_the_results": {"notes": ["The plasma frequency is 3.52 eV in the ab plane and 3.71 along c, with a root mean square of 3.58. On their own k-mesh, these sums have 0.51 states per eV and atom at the Fermi level.", "The resistivity times λ is 17.3 × 10⁻¹⁶ Ω m² in the ab plane and 18.2 along c, with a harmonic mean of 17.6."]}, "run_times": {"this_property": ["r²SCAN single point with band energies, 2 runs (8 atoms, 432 k-points): 20 s (bands at 64 k-points) and 28 s (bands at 132 k-points) on 4 vCPUs (AMD EPYC).", "r²SCAN single point with band energies, 8 runs (8 atoms, 432 k-points): from 14 s (bands at 315 k-points) to 26 s (bands at 942 k-points) on 16 vCPUs (AMD EPYC), summing to 2.9 min.", "BoltzTraP2, band interpolation and Boltzmann transport, 5 runs (8 atoms, 6 bands): from 5 s (64 irreducible k-points) to 43 s (1,885 irreducible k-points) on 4 vCPUs (AMD EPYC), summing to 72 s.", "Together these used 54 vCPU-minutes."]}}